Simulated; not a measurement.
{"film": "amorphous In–Ga–Zn oxide (In:Ga:Zn = 4:1:1)", "defect": "one added O", "series": "Added O atoms in amorphous In–Ga–Zn oxide (In:Ga:Zn = 4:1:1), from site to site", "method": "Plane-wave PAW DFT in our DFT code, at the one k-point (¼, ¼, ¼) and at the film's own fixed lattice. r²SCAN found the structures, with the middle of a smooth cutoff at 330 eV in the searches and then at 540 eV. HSE06, DD-PBE0 and HISS are single points at those structures, at 510 eV. DD-PBE0 has 1/ε∞ = 0.257 of exact exchange, by the film's calculated ε∞, and HISS is a double range-separated hybrid. An even number of electrons was relaxed without spin, and then tested for a lower magnetic state in r²SCAN, but in the hybrids only at a peroxide's saddles with a narrow gap. \"HSE06, relaxed\" is no single point, but has each structure converged again in HSE06. At each charge DFT relaxed starting structures about the site. Where a first round of those gave a form of the wanted sort, with an even number of electrons, a learned potential proposed more. The lowest form of that sort was taken, which needn't be the lowest in the cell. Where hops were searched, it then settled, step by step, into any lower minimum that it reaches with its charge kept, either over less than 0.2 eV or, if that minimum is no hop away, by a way no higher than its lowest hop. The film wasn't annealed about it. At −2 the added O is an oxide ion like the rest, and is taken to be the one that is left over when all O are matched to the perfect film's sites by the least movement. At 0 two O are bonded, as a peroxide. The first starts lay within about 3.5 Å of the chosen O, and were followed wherever they relaxed to. The charge −1, which has one hole within 4.2 Å of the added O, was searched from their forms. A single hole counts as trapped if two atoms have at least 0.45 of its spin in r²SCAN, by Hirshfeld's moments. r²SCAN tends to spread a hole, and to distort the film too little about it. It may find none where a hybrid would, and the hybrids' single points may bind one too weakly. That, or a missed form, would make the correlation energy U too low. So a hole was also relaxed in HSE06 directly, with the metals pushed back from one O near the defect, and the spin set there. It began from r²SCAN's lowest minimum, or from the form with no hole, and r²SCAN's starts may include its result. In \"HSE06, relaxed\", levels and comparisons between sites take the lower of the two forms, unless that hole went over 4.2 Å away. Where it's over 0.1 eV the lower, those comparisons leave out the other methods' values that involve this charge, as a film's means always do. They leave out those values in every method where HSE06's hole didn't stay at the defect, and r²SCAN's lies over 0.2 eV above one that spread or went elsewhere. A hop moves the defect by over 1.5 Å, or changes which anions are bonded to each other. It keeps its charge all the way, and in r²SCAN has a barrier back of at least 0.15 eV. Ways on which the charge leaves for a band weren't aimed at, and don't count. An oxide ion often moves by pushing on the next, so any O within 3 Å of it may make that move. But where the spare's own place moves no more than 1.5 Å, it's called a rearrangement, and isn't ranked among the ion's hops. A peroxide's paths were searched without spin, so a lower one on which its two holes part would be missed. A hop's barrier is r²SCAN's highest saddle over the start, with no zero-point energy or correction for images. Where it has several, those within 0.1 eV of that one were tested too, and some lower ones, as where its prefactor is large. So was every saddle at which a peroxide's bond is over 1.6 Å long, or shared with a third O, as the hybrids raise those. Its rate adds the waiting time over any of them that lengthens the wait by a quarter or more in some method. An untested one may still be the slowest. A rate is along that one way, and counts no time in any minimum but the start. A hop's end may fall further. A single hop may be undone, so these aren't the activation energies of diffusion. Climbing-image nudged elastic bands (NEBs) ran towards the likeliest neighbouring minima. A saddle was sought at each hump, and any that converged was relaxed down both sides, until saddles, or NEBs with no hump, joined the two ends, or a few rounds had run. The lowest hops found are given, with each sort of end in turn. Rates are from harmonic transition-state theory with quantum modes and no thermal expansion, times Skodje and Truhlar's tunnelling factor for a parabolic barrier. A prefactor is one saddle's rate divided by exp(−barrier/kT), so it includes the zero-point energy, which the barrier leaves out. Every method's rate has r²SCAN's prefactor, in which any other mode within 15 cm⁻¹ of zero counts as 15. The modes are the whole cell's, at the lower cutoff. Structures and charges are r²SCAN's. A way that was still unjoined after a few rounds of NEBs was dropped, unless those put it under every joined hop, in which case more were run. In, Ga and Zn count as bonded to O, F or N within 2.65, 2.35 and 2.5 Å, and to Cl within 0.35 more. Two anions are bonded within 2.1 Å, or 2.3 with Cl. A metal's count of O leaves out an added O₂. Its bond to O is broken or made if it passes that length by 0.15 Å on both sides.", "film's_making": "The film is modelled by 7 cubic, periodic and stoichiometric cells of 174 atoms, with no surface and no hydrogen of their own. A learned potential cooled each from a melt, at 10 K/ps from 1,900 to 700 K, at no pressure. 1 more of this film's cells was dropped for beginning to crystallise. r²SCAN relaxed the cells to zero pressure, though a cube keeps a shear stress of about 1 GPa, and aged them: it put a vacancy (neutral, and +2) or a proton at each O, or a hydride beside each metal atom, relaxed, undid that and relaxed again, and kept any form that was over 0.04 eV lower with no O–O or metal–metal bond. A wider search can still find lower ones. A sputtered or ALD film isn't made so, and its structure may differ.", "known_errors": "At 14 sites of seven such defects in two compositions, r²SCAN's search was repeated with about twice the starts and paths. Two, of F and Cl in an O's place, found lower starts and hadn't ended. Of the others' 14 lowest barriers, eight stayed within 0.05 eV, and six fell, by 3 to 23%, so a lower hop is often missed. Converged again in cells four times as large, in r²SCAN at the lower cutoff, 13 barriers moved by 0.06 eV (root mean square; 4% of their mean), and one of them by about 20%. Another, which moves 26 atoms, didn't converge there. At the same structures, 94 r²SCAN barriers, none of them O₂'s, differed in VASP by 0.05 eV (root mean square; 4% of their mean), and the oxide ion's by 9%. Against the RPA at the same structures, 131 barriers of F, Cl, N₂ and the oxide ion differed by 8% in r²SCAN, 4% in HSE06, 5% in DD-PBE0 and 14% in HISS (root mean squares, over their mean of 1.3 eV). But 31 of a peroxide were on average 5% under the RPA's in r²SCAN, and 28% over it in HSE06, 33% in DD-PBE0 and 55% in HISS. These defects' prefactors weren't tested, and nor was the harmonic approximation.", "lab_check": "We know of no measured barrier or rate that is surely this defect's, so these values are unchecked.", "cell": {"atoms": "In48 Ga12 Zn12 O102", "side_Å": 13.23, "film's_density_g/cm³": 6.37}, "site": "cell 2, site 171, an O that was chosen at random, apart from its cell's others", "charges": [{"charge": "−2", "start": {"it_is": "an oxide ion", "its_anions": [{"atom": "O", "its_metals_(and_how_many_O_each_has)": "Ga at 1.86 Å (4 O), In at 2.09 Å (6 O), In at 2.10 Å (5 O)", "Bader_charge_e": -1.31}]}, "other_charges'_lowest_forms,_with_electrons_at_the_conduction_edge": {"0": {"away_Å": 5.2, "over_this_start,_with_that_move_but_no_barrier_eV": {"r²SCAN": 0.96, "HSE06": 1.11, "DD-PBE0": 1.78, "HISS": 1.91, "HSE06, relaxed": 1.18}}, "−1": {"away_Å": 0.4, "over_this_start,_with_that_move_but_no_barrier_eV": {"r²SCAN": 0.81, "HSE06": 1.06, "DD-PBE0": 1.4, "HISS": 1.53, "HSE06, relaxed": 1.1}}}, "search": "64 relaxations at neighbouring places, 25 NEBs and 20 saddles, some of which may be the same", "hops": [{"hop": "the spare oxide ion moves on", "found_by": "the search from cell 2, site 136, which reached this same start", "the_spare's_place_moves,_whichever_O_takes_it,_by_Å": 5.08, "saddles_on_the_way": 2, "film's_change": {"furthest_move": "O by 2.41 Å", "move_over_0.5_Å": "5 O, 1 Zn and 1 Ga", "bonds_broken": "2 In–O, 1 Ga–O and 1 Zn–O", "bonds_made": "5 In–O, 1 Ga–O and 1 Zn–O"}, "saddle": {"its_unstable_mode_moves_most": "O", "moving_O's_metals": "In at 2.04 Å (5 O), In at 2.06 Å (6 O)", "atoms_within_3.5_Å_of_the_moving_O_xyz": "O 0.00 0.00 0.00; In -0.71 -1.82 0.57; In 1.93 0.71 -0.03; Ga -0.57 0.73 2.27; O -2.06 -0.21 1.64; O 1.35 0.38 2.30; O 0.91 2.69 -0.30; O -0.57 -2.44 -1.58; O -2.07 1.98 -1.52; In -3.15 0.84 0.02; O -0.75 2.52 1.94; O 1.11 0.27 -3.08; Ga -0.59 3.03 -1.22; In 1.23 -1.69 -2.59; O 3.25 -0.98 -0.09; O 0.74 -3.30 0.80", "imaginary_wavenumber_cm⁻¹": 122}, "end": {"it_is": "an oxide ion", "its_anions": [{"atom": "O", "its_metals_(and_how_many_O_each_has)": "In at 2.05 Å (6 O), In at 2.10 Å (6 O), In at 2.11 Å (5 O)", "Bader_charge_e": -1.27}]}, "end_over_the_start_eV": {"r²SCAN": -0.43, "HSE06": -0.46, "DD-PBE0": -0.46, "HISS": -0.48, "HSE06, relaxed": -0.49}, "barrier_eV": {"r²SCAN": 0.52, "HSE06": 0.55, "DD-PBE0": 0.56, "HISS": 0.68, "HSE06, relaxed": 0.56}, "barrier's_range_across_methods": {"eV": 0.16, "percent_of_their_mean": 28}, "zero-point_change_eV": -0.04, "other_saddles_that_slow_it": [{"over_r²SCAN's_highest_eV": {"r²SCAN": -0.01, "HSE06": -0.02, "DD-PBE0": -0.02, "HISS": -0.02}, "imaginary_wavenumber_cm⁻¹": 60, "zero-point_change_eV": -0.03, "prefactor_THz": {"100 °C": 13.0, "250 °C": 12.0, "400 °C": 11.0}}], "rates": {"100 °C": {"prefactor_THz": 14.0, "log10_of_the_rate_per_second": {"r²SCAN": 5.8, "HSE06": 5.5, "DD-PBE0": 5.3, "HISS": 3.7, "HSE06, relaxed": 5.4}, "range_in_decades": 2.1}, "250 °C": {"prefactor_THz": 12.0, "log10_of_the_rate_per_second": {"r²SCAN": 7.8, "HSE06": 7.6, "DD-PBE0": 7.4, "HISS": 6.3, "HSE06, relaxed": 7.5}, "range_in_decades": 1.5}, "400 °C": {"prefactor_THz": 11.0, "log10_of_the_rate_per_second": {"r²SCAN": 8.9, "HSE06": 8.7, "DD-PBE0": 8.6, "HISS": 7.7, "HSE06, relaxed": 8.6}, "range_in_decades": 1.2}}, "notes": ["Its rates count the other saddle given too, while the barrier and the prefactor beside them are those of r²SCAN's highest alone. A height over it is from single points at both saddles, as the search left them, with spin tested only at a narrow gap. Relaxed HSE06 takes HSE06's."]}, {"hop": "the spare oxide ion moves on", "found_by": "the search from cell 2, site 136, which reached this same start", "the_spare's_place_moves,_whichever_O_takes_it,_by_Å": 8.08, "saddles_on_the_way": 1, "film's_change": {"furthest_move": "O by 1.98 Å", "move_over_0.5_Å": "9 O, 4 In and 1 Zn", "bonds_broken": "13 In–O and 2 Zn–O", "bonds_made": "11 In–O and 1 Ga–O"}, "saddle": {"its_unstable_mode_moves_most": "O", "moving_O's_metals": "In at 2.05 Å (5 O), In at 2.37 Å (6 O), In at 2.39 Å (6 O), In at 2.62 Å (6 O)", "atoms_within_3.5_Å_of_the_moving_O_xyz": "O 0.00 0.00 0.00; In 0.71 -0.30 -1.90; In -0.27 -1.63 1.70; In -2.37 0.08 0.25; In 2.15 0.82 1.26; O 0.97 -0.32 2.65; O -1.89 -2.16 0.47; O -1.89 0.10 2.29; Zn -0.37 1.30 2.84; O 3.10 -0.67 0.04; O -2.41 2.12 -0.26; O -2.67 -0.35 -1.83; In -0.92 2.80 -1.47; O 2.22 1.08 -2.19; O -0.32 1.47 -2.98; O 1.27 -2.97 0.89; O 0.80 3.23 -0.43", "imaginary_wavenumber_cm⁻¹": 50}, "end": {"it_is": "an oxide ion", "its_anions": [{"atom": "O", "its_metals_(and_how_many_O_each_has)": "In at 2.15 Å (6 O), In at 2.23 Å (5 O), In at 2.23 Å (6 O)", "Bader_charge_e": -1.29}]}, "end_over_the_start_eV": {"r²SCAN": 0.28, "HSE06": 0.33, "DD-PBE0": 0.34, "HISS": 0.36, "HSE06, relaxed": 0.34}, "barrier_eV": {"r²SCAN": 0.62, "HSE06": 0.7, "DD-PBE0": 0.72, "HISS": 0.99, "HSE06, relaxed": 0.69}, "barrier's_range_across_methods": {"eV": 0.37, "percent_of_their_mean": 49}, "zero-point_change_eV": -0.13, "rates": {"100 °C": {"prefactor_THz": 13000.0, "log10_of_the_rate_per_second": {"r²SCAN": 7.7, "HSE06": 6.7, "DD-PBE0": 6.4, "HISS": 2.8, "HSE06, relaxed": 6.8}, "range_in_decades": 4.9}, "250 °C": {"prefactor_THz": 8300.0, "log10_of_the_rate_per_second": {"r²SCAN": 9.9, "HSE06": 9.2, "DD-PBE0": 9.0, "HISS": 6.4, "HSE06, relaxed": 9.3}, "range_in_decades": 3.5}, "400 °C": {"prefactor_THz": 6800.0, "log10_of_the_rate_per_second": {"r²SCAN": 11.2, "HSE06": 10.6, "DD-PBE0": 10.5, "HISS": 8.4, "HSE06, relaxed": 10.7}, "range_in_decades": 2.7}}, "notes": ["Its prefactor is unusually large, as the modes are much softer at the saddle. The harmonic rate may be too high.", "Much of the cell rearranges on the way, so its barrier and prefactor may depend strongly on the cell's size."]}, {"hop": "the spare oxide ion moves on", "the_spare's_place_moves,_whichever_O_takes_it,_by_Å": 4.47, "saddles_on_the_way": 3, "film's_change": {"furthest_move": "O by 2.46 Å", "move_over_0.5_Å": "9 O, 1 Zn and 1 In", "bonds_broken": "6 In–O, 1 Ga–O and 2 Zn–O", "bonds_made": "7 In–O, 2 Ga–O and 1 Zn–O"}, "saddle": {"its_unstable_mode_moves_most": "O", "moving_O's_metals": "Ga at 1.84 Å (4 O), In at 2.18 Å (5 O)", "atoms_within_3.5_Å_of_the_moving_O_xyz": "O 0.00 0.00 0.00; Ga 0.85 0.80 -1.43; In 0.03 1.51 1.57; O -1.23 2.62 0.16; O -1.68 -2.28 0.64; In 0.33 -2.64 1.22; O 0.07 0.05 -2.94; In -1.97 -1.65 -1.42; O 1.48 -2.54 -0.50; O 1.99 1.96 1.15; O 2.47 -0.11 -1.82; In 2.93 -1.04 0.07; O -1.39 0.53 2.75; O 1.04 2.59 -1.63; In -2.77 1.65 -0.82; O 2.11 -1.71 2.04", "imaginary_wavenumber_cm⁻¹": 71}, "end": {"it_is": "an oxide ion", "its_anions": [{"atom": "O", "its_metals_(and_how_many_O_each_has)": "Zn at 1.95 Å (4 O), In at 2.06 Å (6 O), In at 2.08 Å (6 O)", "Bader_charge_e": -1.23}]}, "end_over_the_start_eV": {"r²SCAN": 0.51, "HSE06": 0.41, "DD-PBE0": 0.42, "HISS": 0.38, "HSE06, relaxed": 0.41}, "barrier_eV": {"r²SCAN": 0.84, "HSE06": 0.76, "DD-PBE0": 0.77, "HISS": 0.74, "HSE06, relaxed": 0.76}, "barrier's_range_across_methods": {"eV": 0.11, "percent_of_their_mean": 14}, "zero-point_change_eV": 0.04, "rates": {"100 °C": {"prefactor_THz": 3.6, "log10_of_the_rate_per_second": {"r²SCAN": 1.2, "HSE06": 2.3, "DD-PBE0": 2.2, "HISS": 2.6, "HSE06, relaxed": 2.3}, "range_in_decades": 1.5}, "250 °C": {"prefactor_THz": 4.6, "log10_of_the_rate_per_second": {"r²SCAN": 4.5, "HSE06": 5.3, "DD-PBE0": 5.3, "HISS": 5.6, "HSE06, relaxed": 5.3}, "range_in_decades": 1.0}, "400 °C": {"prefactor_THz": 5.0, "log10_of_the_rate_per_second": {"r²SCAN": 6.4, "HSE06": 7.0, "DD-PBE0": 7.0, "HISS": 7.2, "HSE06, relaxed": 7.0}, "range_in_decades": 0.8}}}, {"hop": "the spare oxide ion moves on", "the_spare's_place_moves,_whichever_O_takes_it,_by_Å": 8.08, "saddles_on_the_way": 2, "film's_change": {"furthest_move": "O by 1.98 Å", "move_over_0.5_Å": "9 O, 4 In, 1 Zn and 1 Ga", "bonds_broken": "13 In–O and 2 Zn–O", "bonds_made": "11 In–O and 1 Ga–O"}, "saddle": {"its_unstable_mode_moves_most": "O", "moving_O's_metals": "Zn at 1.92 Å (4 O), In at 2.02 Å (5 O), Zn at 2.40 Å (4 O), In at 2.48 Å (6 O)", "atoms_within_3.5_Å_of_the_moving_O_xyz": "O 0.00 0.00 0.00; Zn -1.72 -0.85 -0.07; In 0.86 1.80 0.31; Zn 0.71 -0.35 2.26; In 0.51 -1.25 -2.08; O -0.30 -2.47 -0.49; O 2.26 0.64 1.72; O -3.19 0.55 -0.21; O 0.26 -2.12 2.47; O 2.53 -2.12 -0.09; O -0.25 3.19 -0.90; O -0.45 1.12 -3.13; O -2.09 0.84 2.58; O 2.29 -0.08 -2.57", "imaginary_wavenumber_cm⁻¹": 114}, "end": {"it_is": "an oxide ion", "its_anions": [{"atom": "O", "its_metals_(and_how_many_O_each_has)": "In at 2.15 Å (6 O), In at 2.23 Å (5 O), In at 2.23 Å (6 O)", "Bader_charge_e": -1.29}]}, "end_over_the_start_eV": {"r²SCAN": 0.28, "HSE06": 0.33, "DD-PBE0": 0.33, "HISS": 0.36, "HSE06, relaxed": 0.34}, "barrier_eV": {"r²SCAN": 1.2, "HSE06": 1.27, "DD-PBE0": 1.29, "HISS": 1.46, "HSE06, relaxed": 1.26}, "barrier's_range_across_methods": {"eV": 0.26, "percent_of_their_mean": 20}, "zero-point_change_eV": -0.07, "other_saddles_that_slow_it": [{"over_r²SCAN's_highest_eV": {"r²SCAN": -0.11, "HSE06": -0.17, "DD-PBE0": -0.17, "HISS": -0.25}, "imaginary_wavenumber_cm⁻¹": 69, "zero-point_change_eV": -0.05, "prefactor_THz": {"100 °C": 370.0, "250 °C": 330.0, "400 °C": 320.0}}], "rates": {"100 °C": {"prefactor_THz": 1100.0, "log10_of_the_rate_per_second": {"r²SCAN": -1.2, "HSE06": -2.2, "DD-PBE0": -2.3, "HISS": -4.6, "HSE06, relaxed": -1.9}, "range_in_decades": 3.5}, "250 °C": {"prefactor_THz": 940.0, "log10_of_the_rate_per_second": {"r²SCAN": 3.3, "HSE06": 2.7, "DD-PBE0": 2.5, "HISS": 0.9, "HSE06, relaxed": 2.8}, "range_in_decades": 2.4}, "400 °C": {"prefactor_THz": 870.0, "log10_of_the_rate_per_second": {"r²SCAN": 5.8, "HSE06": 5.3, "DD-PBE0": 5.2, "HISS": 4.0, "HSE06, relaxed": 5.5}, "range_in_decades": 1.8}}, "notes": ["Its rates count the other saddle given too, while the barrier and the prefactor beside them are those of r²SCAN's highest alone. A height over it is from single points at both saddles, as the search left them, with spin tested only at a narrow gap. Relaxed HSE06 takes HSE06's.", "Much of the cell rearranges on the way, so its barrier and prefactor may depend strongly on the cell's size."]}], "barriers_of_the_other_hops_that_were_found,_in_r²SCAN_at_the_lower_cutoff_eV": [1.69], "notes": ["While its hops were searched, it settled 0.15 eV under the first search's lowest form, in r²SCAN, and they start from there.", "r²SCAN's search also met a minimum 0.45 eV under the start, with the defect 5.1 Å away and 7 of the atoms moved by over 0.5 Å."]}, {"charge": "0", "start": {"it_is": "a peroxide ion", "bonds": ["O–O at 1.477 Å"], "its_anions": [{"atom": "O", "its_metals_(and_how_many_O_each_has)": "Zn at 2.08 Å (4 O), In at 2.16 Å (6 O)", "Bader_charge_e": -0.69}, {"atom": "O", "its_metals_(and_how_many_O_each_has)": "In at 2.18 Å (5 O), In at 2.31 Å (5 O), Zn at 2.36 Å (4 O)", "Bader_charge_e": -0.72}]}, "other_charges'_lowest_forms,_with_electrons_at_the_conduction_edge": {"−1": {"away_Å": 4.9, "over_this_start,_with_that_move_but_no_barrier_eV": {"r²SCAN": -0.14, "HSE06": -0.05, "DD-PBE0": -0.38, "HISS": -0.39, "HSE06, relaxed": -0.08}}, "−2": {"away_Å": 5.2, "over_this_start,_with_that_move_but_no_barrier_eV": {"r²SCAN": -0.96, "HSE06": -1.11, "DD-PBE0": -1.78, "HISS": -1.91, "HSE06, relaxed": -1.18}}}, "search": "36 relaxations at neighbouring places, 17 NEBs and 21 saddles, some of which may be the same", "hops": [{"hop": "the O–O bond passes to another pair of O", "saddles_on_the_way": 1, "film's_change": {"furthest_move": "O by 1.98 Å", "move_over_0.5_Å": "2 O", "bonds_broken": "1 Ga–O and 1 Zn–O"}, "saddle": {"its_unstable_mode_moves_most": "O", "bonds": ["O–O at 1.937 Å", "O–O at 1.951 Å"], "its_anions": [{"atom": "O", "its_metals_(and_how_many_O_each_has)": "Zn at 1.97 Å (4 O), In at 2.13 Å (6 O), Zn at 2.24 Å (5 O)", "Bader_charge_e": -0.69}, {"atom": "O", "its_metals_(and_how_many_O_each_has)": "Ga at 1.84 Å (4 O), In at 2.21 Å (6 O)", "Bader_charge_e": -1.0}, {"atom": "O", "its_metals_(and_how_many_O_each_has)": "Zn at 2.03 Å (5 O), In at 2.10 Å (5 O), In at 2.16 Å (5 O)", "Bader_charge_e": -1.04}], "moving_O's_metals": "Zn at 1.97 Å (4 O), In at 2.13 Å (6 O), Zn at 2.24 Å (5 O)", "atoms_within_3.5_Å_of_the_moving_O_xyz": "O 0.00 0.00 0.00; O -0.67 0.64 1.70; O 0.39 -0.22 -1.90; Zn -0.22 -1.75 0.89; In -1.72 1.25 -0.15; Zn 1.57 1.20 -1.06; O 0.03 2.52 -1.07; O 0.71 -2.89 -0.66; Ga 0.58 1.50 2.74; O 3.05 -0.45 -1.30; In 1.81 -1.83 -2.16; O -1.98 -2.20 1.71; O 1.06 -2.50 2.09", "imaginary_wavenumber_cm⁻¹": 284}, "end": {"it_is": "a peroxide ion", "bonds": ["O–O at 1.503 Å"], "its_anions": [{"atom": "O", "its_metals_(and_how_many_O_each_has)": "Ga at 1.86 Å (4 O), In at 2.63 Å (7 O)", "Bader_charge_e": -0.69}, {"atom": "O", "its_metals_(and_how_many_O_each_has)": "Zn at 1.97 Å (4 O), In at 2.13 Å (7 O)", "Bader_charge_e": -0.71}]}, "end_over_the_start_eV": {"r²SCAN": 0.41, "HSE06": 0.4, "DD-PBE0": 0.41, "HISS": 0.4, "HSE06, relaxed": 0.42}, "barrier_eV": {"r²SCAN": 1.11, "HSE06": 1.54, "DD-PBE0": 1.57, "HISS": 1.91, "HSE06, relaxed": 1.55}, "barrier's_range_across_methods": {"eV": 0.81, "percent_of_their_mean": 53}, "zero-point_change_eV": -0.04, "rates": {"100 °C": {"prefactor_THz": 18.0, "log10_of_the_rate_per_second": {"r²SCAN": -1.7, "HSE06": -7.5, "DD-PBE0": -8.0, "HISS": -12.6, "HSE06, relaxed": -7.6}, "range_in_decades": 10.9}, "250 °C": {"prefactor_THz": 15.0, "log10_of_the_rate_per_second": {"r²SCAN": 2.5, "HSE06": -1.6, "DD-PBE0": -2.0, "HISS": -5.2, "HSE06, relaxed": -1.7}, "range_in_decades": 7.8}, "400 °C": {"prefactor_THz": 14.0, "log10_of_the_rate_per_second": {"r²SCAN": 4.9, "HSE06": 1.6, "DD-PBE0": 1.4, "HISS": -1.2, "HSE06, relaxed": 1.6}, "range_in_decades": 6.0}}}], "barriers_of_the_other_hops_that_were_found,_in_r²SCAN_at_the_lower_cutoff_eV": [1.23, 1.25, 1.42, 1.82, 1.84, 1.87, 2.0], "notes": ["r²SCAN's search also met a minimum 0.27 eV under the start, with the defect 3.5 Å away and 5 of the atoms moved by over 0.5 Å.", "In r²SCAN, HSE06, DD-PBE0, HISS and relaxed HSE06, another charge's lowest form lies under the top of every hop that was found, so it may sooner change its charge in a film that has free electrons. Doing so in place may take more."]}], "note_on_the_runs": "A run of rough relaxations has up to four, with the time of all and the steps of the longest.", "run_times": ["rough r²SCAN relaxations of a search, in our DFT code, 33 runs (175 atoms): 221 to 4,360 s each on 4 vCPUs (AMD EPYC, AMD EPYC 9755, Intel Xeon).", "rough r²SCAN bands, with their saddles and descents, in our DFT code, 60 runs (175 atoms): 252 to 5,166 s each on 4 vCPUs (AMD EPYC, AMD EPYC 9755, Intel Xeon).", "r²SCAN saddle search and single point, in our DFT code, 5 runs (175 atoms): 315 to 526 s each on 8 vCPUs (AMD EPYC, AMD EPYC 9755).", "single points in HSE06, DD-PBE0, HISS, with the search for lower states, in our DFT code, 10 runs (175 atoms): 40 to 56 s each on one H100.", "HSE06 saddle search and single point, in our DFT code, 5 runs (175 atoms): 31 to 36 s each on one H100.", "r²SCAN relaxation and single point, in our DFT code, 5 runs (175 atoms): 221 to 299 s each on 8 vCPUs (AMD EPYC, AMD EPYC 9755).", "HSE06 relaxation and single point, in our DFT code, 5 runs (175 atoms): 23 to 29 s each on one H100.", "the whole cell's rough r²SCAN force constants, by finite differences, in our DFT code, 10 runs (175 atoms): 203 to 263 s each on one H100.", "single points in r²SCAN, HSE06, DD-PBE0, HISS, with the search for lower states, in our DFT code, 4 runs (175 atoms): 42 to 65 s each on one H100."]}